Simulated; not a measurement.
{"formula": "RaLaBr5", "space_group": "C2/c", "property": "orbital make-up of the electronic states", "method": {"name": "r²SCAN+rVV10, with Löwdin's projections of the states", "program": "our DFT code", "known_error": "In our tests on 61 crystals, our DFT code and VASP agreed within 0.05 eV on a centre and 1 point on a share nine times in ten, but another choice of orbitals often changes a share by 10 to 60% of itself, and typically moves a centre by 0.1 eV, or by 0.3 for an early metal's d and 0.7 for a metal's p."}, "notes": ["Our DFT code projects the states on free atoms' orbitals, made orthogonal by Löwdin's method, and our own script averages over energy, so counts and shares are approximate.", "A shell's centre is the mean energy of the middle 80% of its filled states, over all its element's atoms, and its marks are the means around their 10% and 90% points. Its count includes its share of the bonds, so a formally empty shell has one too.", "Energies are from the valence-band top, and states are counted down to −12 eV, or −17 for La 5d and Br 4p. A shell may have gaps between its marks, so its centre is a mean and needn't be a level. Weight in a distant band can pull a mark far out, and the centre too.", "The shares of the highest filled and the lowest empty state are means over any states that are degenerate with them. Those within 0.3 eV can differ, since a flatter band nearby can outweigh that state.", "The rest of the states lies in shells that aren't named, such as most elements' outer s, or in no orbital, as between the atoms. Most metals' empty p shells aren't projected on, so their neighbours' counts and shares take in part of that weight.", "The empty d shell of Ra is projected on for the shares, and not for the counts.", "The d shells of Ra and La are wide enough to take in part of the neighbours' states, so their weight in the filled states can be too high.", "The f shell of La is empty in the free atom, so its count is mixed in from other states, and its weight in the filled states depends much on the projection.", "r²SCAN puts the empty f levels of La too low, so their share of the lowest empty states can be too high.", "These states are calculated without spin–orbit coupling, which would split Br 4p.", "The remaining notes are on the crystal's structure and ground state.", "Rough estimates, from structures that learned potentials relaxed, put some other structures of this formula higher, and DFT didn't calculate them.", "Nearly all the compounds of Ra from which the hull is built are copies of like elements' compounds, so a missing competing phase is likelier than usual.", "The gap of a halide in r²SCAN+rVV10 is typically 25 to 35% too narrow, by our tests.", "With spin–orbit coupling a gap in r²SCAN+rVV10 is usually too narrow, so it needn't be nearer the real one than the gap without."], "values": {"filled_shells": {"La 5d": {"electrons_per_atom": 1.6, "centre_eV": null, "lower_mark_eV": null, "upper_mark_eV": -1.1}, "La 4f": {"electrons_per_atom": 0.2, "centre_eV": -1.33, "lower_mark_eV": -2.3, "upper_mark_eV": -0.5}, "Br 4p": {"electrons_per_atom": 5.5, "centre_eV": -1.66, "lower_mark_eV": -2.9, "upper_mark_eV": -0.6}}, "shares_within_0.3_eV_of_the_valence_band_top_percent": {"Br 4p": 97, "La 4f": 1, "Ra 6d": 1, "La 5d": 1, "the rest": 1}, "shares_within_0.3_eV_of_the_conduction_band_bottom_percent": {"La 4f": 96, "La 5d": 2, "Br 4p": 1, "the rest": 1}, "shares_of_the_highest_filled_state_percent": {"Br 4p": 98, "La 4f": 1, "the rest": 1}, "shares_of_the_lowest_empty_state_percent": {"La 4f": 96, "La 5d": 2, "Ra 6d": 1, "the rest": 1}}, "structure": {"cell": {"a": 5.954, "b": 20.851, "c": 7.363, "beta": 92.87}, "sites": [["Ra", "4e", 0, 0.1728, 0.25], ["La", "4e", 0, 0.4216, 0.25], ["Br", "4e", 0, 0.8694, 0.25], ["Br", "8f", 0.0069, 0.3085, 0.9927], ["Br", "8f", 0.2489, 0.4664, 0.6007]], "relaxed_in": "r²SCAN+rVV10", "starting_structure": "a guess, made by putting other elements into another crystal's structure, with its cell estimated from like compounds, by learned potentials and a fit to DFT's volumes"}, "ground_state": {"method": "r²SCAN+rVV10", "program": "our DFT code", "energy_above_hull_meV_per_atom": 1, "magnetic_order": "none"}, "notes_on_the_results": {"notes": ["Part of La 5d lies far down, among the s bands, which pull its lower mark down to −13.6 eV, and can pull its centre too, which comes out at −3.38 eV, so neither is given as a value."]}, "run_times": {"this_property": ["Our DFT code, r²SCAN+rVV10 single point with density of states, 2 runs (14 atoms, 100 k-points, 800-point k-mesh for the density of states): 46 to 71 s each on 16 vCPUs.", "Of these, the runs added for the analysis of the shells (methods run: r²SCAN+rVV10) used 19 vCPU-minutes.", "Of these, the runs added for the analysis of the band edges (methods run: r²SCAN+rVV10) used 12 vCPU-minutes.", "A calculation may also rest on runs that weren't added for it."]}}